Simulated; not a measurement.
{"property": "segregation of a dopant, solute or vacancy to a planar fault", "host": "Rh", "host_structure": "fcc", "fault": "top of the slip by 1/6[1 1 -2] on (1 1 1)", "guest": "Pt on a site of Rh", "series": ["Guests on sites of Rh at the top of the slip by 1/6[1 1 -2] on (1 1 1) in fcc Rh"], "definition": "A segregation energy is that of the cell with the guest at a site, less that with it at the reference, 9.9 Å from the fault's middle. A negative one means that the fault binds the guest. The crystal has slipped by 0.56 of the vector, where its energy is highest, so a negative one lowers the barrier to slip.", "method": "r²SCAN, with plane waves and PAW, in a fixed periodic cell of 120 sites, in which the faults lie 22 Å apart and the guest 9.3 Å from its images. The learned potential PET-MAD, which knows no charge, relaxed 15 starts, with the guest or its neighbours pushed off each site. r²SCAN relaxed every atom, from each ideal site, keeping each start's symmetry, with each atomic plane's centre held sideways. The plane waves faded out smoothly about a cutoff of 570 eV, with Gaussian smearing of 0.2 eV, and energies are taken to zero width. It was relaxed on 4×4×1 k-points, and its energy is on 7×7×2. The DFT code's search for lower electronic states ran on each final structure, on the coarser mesh, and included magnetic ones. PBEsol and RPBE repeated the main sites as single points on r²SCAN's structures, at 360 and 360 eV. The structures were scaled by 0.995 for PBEsol and 1.014 for RPBE, which brings the pure host to that functional's own volume. There is no spin–orbit coupling, and no vibration or temperature. Neighbours are listed out to 3.28 Å, or to 1.22 times the nearest one's distance if that is more.", "known_errors": "These segregation energies haven't been checked against measurements. Wider or longer cells, or denser k-meshes, moved the energies of ten substitutional solutes in nonmagnetic elemental metals by 0.005 eV (5%) on average, and at most by 0.02. Larger cells weren't tried in compounds. A search with three times the starts and no symmetry changed one of 13 cases drawn at random, none of them an interstitial, by over 0.01 eV. That was Ni in TiN, by 0.06, which can leave its site in several directions. A metal's expansion is an estimate, corrected by the finer mesh's stress and a guessed stiffness, and can differ by 0.05 Å from its relaxed structure's.", "segregation_energy_on_the_site_nearest_the_fault's_middle_eV": {"r2SCAN": -0.058, "PBEsol": -0.056, "RPBE": -0.051}, "agreement": "The methods agree on the sign. They span 0.007, or 13% of their mean size.", "sites": [{"height_ang": -1.14, "segregation_energy_eV": {"r2SCAN": -0.058, "PBEsol": -0.056, "RPBE": -0.051}, "r2SCAN": {"without_the_guest": {"neighbours_ang": "2 Rh at 2.649, 3 Rh at 2.680, 6 Rh at 2.688, 1 Rh at 3.193", "bader_charge_e": -0.01}, "neighbours_ang": "2 Rh at 2.663, 2 Rh at 2.699, 6 Rh at 2.707, 1 Rh at 2.719, 1 Rh at 3.192", "move_off_the_site_ang": 0.01, "bader_charge_e": -0.33, "segregation_on_the_coarser_mesh_eV": -0.052}}, {"height_ang": -3.32, "segregation_energy_eV": {"r2SCAN": 0.026, "PBEsol": 0.025, "RPBE": 0.023}, "r2SCAN": {"without_the_guest": {"neighbours_ang": "3 Rh at 2.680, 9 Rh at 2.687", "bader_charge_e": 0.01}, "neighbours_ang": "10 Rh at 2.702, 2 Rh at 2.708", "move_off_the_site_ang": 0.0, "bader_charge_e": -0.31, "segregation_on_the_coarser_mesh_eV": 0.027}}, {"height_ang": -5.52, "segregation_energy_eV": {"r2SCAN": 0.011}, "r2SCAN": {"without_the_guest": {"neighbours_ang": "12 Rh at 2.687", "bader_charge_e": 0.0}, "neighbours_ang": "12 Rh at 2.706", "move_off_the_site_ang": 0.0, "bader_charge_e": -0.32, "segregation_on_the_coarser_mesh_eV": 0.008}}, {"height_ang": -7.71, "segregation_energy_eV": {"r2SCAN": 0.002}, "r2SCAN": {"without_the_guest": {"neighbours_ang": "12 Rh at 2.688", "bader_charge_e": 0.0}, "neighbours_ang": "12 Rh at 2.706", "move_off_the_site_ang": 0.0, "bader_charge_e": -0.32, "segregation_on_the_coarser_mesh_eV": 0.0}}, {"height_ang": -9.91, "role": "the reference", "stands_at_eV": 0.0, "r2SCAN": {"without_the_guest": {"neighbours_ang": "12 Rh at 2.688", "bader_charge_e": 0.0}, "neighbours_ang": "12 Rh at 2.706", "move_off_the_site_ang": 0.0, "bader_charge_e": -0.32}}], "change_in_the_fault's_energy_for_each_percent_of_those_sites_mJ_per_m2": {"about": "It's an estimate for dilute guests spread at random, with no segregation. One part sums the energies on the 6 atomic planes of Rh nearest the fault, and is uncertain by about 0.8, from the reference alone. The other is from the fault's own stress, as each per cent changes the lattice by +0.037%, taken as alike along all axes.", "r2SCAN": -1.2, "its_parts": {"from_the_sites": -1.1, "from_the_lattice": -0.1}}, "relaxation_volume_at_the_reference_from_the_cell's_pressure_r2SCAN_ang3": 1.5, "clean_fault_r2SCAN": {"energy_mJ_per_m2": 496, "expansion_along_the_normal_ang": 0.06, "volume_for_each_site_ang3": 13.77}, "perfect_crystal_r2SCAN": {"space_group": "Fm-3m (225)", "unstrained_cell_to_which_the_indices_refer": {"a_ang": 3.801, "b_ang": 3.801, "c_ang": 3.801, "alpha": 90.0, "beta": 90.0, "gamma": 90.0}, "bulk_modulus_at_fixed_shape_and_sites_GPa": 281}, "structures_r2SCAN": {"about": "The atoms are those nearest the guest, in Å from it, with z along the fault's normal.", "cell_ang": [[8.063, -4.655, 0.0], [0.0, 9.311, 0.0], [-0.591, 1.21, 22.007]], "at_a_height_of_-1.14_ang": ["Pt 0.000 0.000 0.000", "Rh 0.750 -1.130 2.292", "Rh -0.603 1.215 2.293", "Rh 1.347 2.339 -0.011", "Rh 2.699 -0.003 -0.011", "Rh 1.345 -2.347 -0.010", "Rh -1.360 2.338 -0.010", "Rh -0.007 1.558 -2.212", "Rh 1.346 -0.785 -2.212", "Rh -1.358 -2.344 -0.012", "Rh -2.709 -0.004 -0.012", "Rh -1.361 -0.786 -2.219", "Rh -1.943 -1.121 2.271", "Rh 2.092 1.208 2.272", "Rh 2.682 1.549 -2.200", "Rh -0.005 -3.107 -2.198", "Rh -2.693 1.549 -2.198", "Rh -3.285 1.209 2.271", "Rh -0.596 -3.449 2.271", "Rh 0.747 3.536 2.271", "Rh 3.436 -1.121 2.271", "Rh -0.598 -0.345 4.459", "Rh 2.093 -3.451 2.273", "Rh -1.942 3.538 2.273", "Rh 4.025 2.324 -0.014", "Rh -0.006 4.650 -0.011", "Rh 4.024 -2.330 -0.011", "Rh 4.029 -0.780 -2.199", "Rh 1.339 0.773 -4.392", "Rh -1.349 3.879 -2.199"], "at_the_reference": ["Pt 0.000 0.000 0.000", "Rh 1.353 2.343 0.000", "Rh 2.705 0.000 0.000", "Rh -1.352 -2.342 0.000", "Rh 1.352 -2.342 0.000", "Rh -2.705 0.000 0.000", "Rh -1.352 2.343 0.000", "Rh 1.353 -0.781 -2.211", "Rh 0.000 1.562 -2.211", "Rh 1.353 0.781 2.212", "Rh 0.000 -1.562 2.212", "Rh -1.353 0.781 2.212", "Rh -1.353 -0.781 -2.211", "Rh 2.688 1.552 -2.198", "Rh 0.000 -3.104 -2.198", "Rh 2.688 -1.552 2.198", "Rh -2.688 1.552 -2.197", "Rh -2.688 -1.552 2.198", "Rh 0.000 3.104 2.198", "Rh -4.032 -2.328 0.000", "Rh 0.000 -4.655 0.000", "Rh -4.032 2.328 0.000", "Rh 2.690 3.105 2.198", "Rh 4.034 -0.777 -2.198", "Rh -2.690 -3.105 -2.198", "Rh -1.344 3.882 -2.198", "Rh 1.344 -3.882 2.198", "Rh 2.690 -3.105 -2.198", "Rh -4.034 0.777 2.198", "Rh -2.690 3.105 2.198"]}, "run_times": ["r²SCAN relaxation of the perfect crystal, in the DFT code (1 atoms): 13 s on 8 vCPUs (AMD EPYC).", "r²SCAN single points of the perfect crystal, in the DFT code (10 atoms): 175 s on 8 vCPUs (AMD EPYC).", "r²SCAN relaxations and single points along a slip, in the DFT code, 2 runs (10 atoms): 179 to 1,861 s each on 16 vCPUs (AMD EPYC).", "a search of a guest's sites and forms on the learned potential PET-MAD (120 atoms): 40 s on 16 vCPUs (AMD EPYC).", "r²SCAN runs of the wide cell without a guest, in the DFT code, 2 runs (120 atoms): 221 to 1,125 s each on 16 vCPUs (AMD EPYC).", "r²SCAN relaxation and single point of a guest at one site, in the DFT code, 5 runs (120 atoms): 1,031 to 1,475 s each on 32 vCPUs (AMD EPYC, Intel Xeon).", "PBEsol search for the perfect crystal's volume, in the DFT code (1 atoms): 7 s on 8 vCPUs (AMD EPYC).", "PBEsol single points on r²SCAN's structures, in the DFT code, 3 runs (120 atoms): 1,010 to 2,456 s each on 16 vCPUs (Intel Xeon, Intel Xeon 6975P-C, Intel Xeon Platinum 8259CL).", "RPBE search for the perfect crystal's volume, in the DFT code (1 atoms): 8 s on 8 vCPUs (AMD EPYC).", "RPBE single points on r²SCAN's structures, in the DFT code, 3 runs (120 atoms): 1,601 to 2,126 s each on 16 vCPUs (Intel Xeon Platinum 8259CL, Intel Xeon Platinum 8488C)."]}